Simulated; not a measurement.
{"formula": "La3Pt6Ga2", "space_group": "Im-3m", "property": "magnetic ground state among collinear orders", "method": {"name": "r²SCAN", "program": "dft", "known_error": "On metals with no moment on V to Ni or in an f shell in our tests, it told rightly whether a magnet has a net moment or is an antiferromagnet in 4 of 7, gave moments to 7 of 18 that have no magnetic order, and made weak magnets' moments several times too large. Its competing phases and elements may have used any of our builds. Put on one zero, their energies agreed within 0.13 meV per atom in nine of ten, but about one magnetic run in fifty ended in another state."}, "notes": ["The moments are spins alone, and a site's is that within a sphere whose radius is about 0.4 of its atom's shortest bond.", "The values with spin–orbit coupling rest on a further run, with no atom moved and the spins started along c. All the others leave it out.", "The polarisation is averaged over about 0.1 eV."], "caution": "Some of these results are doubtful; see the notes after them.", "structure": {"cell": {"a": 9.694}, "sites": [["La", "12e", 0.2987, 0, 0], ["Pt", "24h", 0, 0.3207, 0.3207], ["Ga", "8c", 0.25, 0.25, 0.25]], "relaxed_in": "r²SCAN", "starting_structure": "a guess, made by putting other elements into a known structure and scaling its cell"}, "values": {"magnetic_order": "ferromagnetic", "kind_of_order_is_decided_in_this_method": true, "net_moment_μB_per_formula_unit": 0.9, "magnetisation_T": 0.046, "site_moments_μB": {"La": 0.06, "Ga": 0.04}, "spin_polarisation_at_fermi_level_percent": 46, "with_spin_orbit": {"net_spin_moment_μB_per_formula_unit": 0.72}, "without_it_on_the_same_k_points": {"net_spin_moment_μB_per_formula_unit": 0.92}, "list_of_orders": [{"order": "parallel spins", "energy_meV_per_magnetic_atom": 0}, {"order": "no moments", "energy_meV_per_magnetic_atom": 6.7}]}, "ground_state": {"method": "r²SCAN", "program": "dft", "energy_above_hull_meV_per_atom": 88}, "notes_on_the_results": {"notes": ["By their coarse meshes of k-points, the list's energies can be several meV off.", "DFT often gives a metal weak moments that the real one lacks, so this one's may not be real.", "This is the lowest state found from seven collinear starts. The list's distances and energies, per La, are from rougher runs with fewer k-points, on the structure relaxed from parallel spins. With the full k-points, and relaxed only where that promised a gain, the best other state lies 5.0 meV per La higher. Most of the moment lies outside the spheres of the atoms that count as magnetic, so these energies aren't couplings between those atoms' spins."]}}